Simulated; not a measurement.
{"formula": "SrLa4Te5", "space_group": "C2/m", "property": "plasma frequency and Fermi velocity", "method": {"name": "r²SCAN+rVV10", "program": "The DFT code and BoltzTraP2 26.3.1", "known_error": "In our tests on 28 metals, its plasma frequencies missed the measured ones by 13% in the median and were mostly too high, most of all in the magnets Fe and FeSn, at 1.7 and 2.6 times the measured."}, "notes": ["BoltzTraP2 interpolated the bands from 1256 irreducible k-points. The sums over the Fermi surface are at 300 K, without spin–orbit coupling. The plasma frequency is Drude's, unscreened. All electrons are taken to have one mean free path λ, which isn't calculated. Correlations that make electrons heavier are left out."], "structure": {"cell": {"a": 15.25, "b": 4.578, "c": 11.275, "beta": 119.58}, "sites": [["Sr", "2a", 0, 0, 0], ["La", "4i", 0.1974, 0, 0.791], ["La", "4i", 0.4022, 0, 0.5968], ["Te", "2c", 0, 0, 0.5], ["Te", "4i", 0.1977, 0, 0.3012], ["Te", "4i", 0.3963, 0, 0.098]], "relaxed_in": "r²SCAN+rVV10", "starting_structure": "a guess, made by putting other elements into a known structure and scaling its cell"}, "values": {"plasma_frequency_eV": 3.18, "rms_fermi_velocity_1e5_m_per_s": 4.9, "resistivity_times_mean_free_path_1e-16_ohm_m2": 25.0, "lowest_plasma_frequency_eV": 2.44, "highest_plasma_frequency_eV": 3.84, "resistivity_times_mean_free_path_along_best_axis_1e-16_ohm_m2": 19.0, "resistivity_times_mean_free_path_along_worst_axis_1e-16_ohm_m2": 37.2}, "ground_state": {"method": "r²SCAN+rVV10", "program": "dft", "energy_above_hull_meV_per_atom": 18, "magnetic_order": "none"}, "notes_on_the_results": {"notes": ["The plasma frequency is 3.84 eV along b, 3.11 at 5° from a and 2.44 at 5° from the normal to the ab plane, with a root mean square of 3.18. On their own k-mesh, these sums have 0.55 states per eV and atom at the Fermi level.", "The resistivity times λ is 19.0 × 10⁻¹⁶ Ω m² along b, 24.7 at 7° from a and 37.2 at 7° from the normal to the ab plane, with a harmonic mean of 25.0."]}, "run_times": {"this_property": ["r²SCAN+rVV10 single point with band energies, 7 runs (10 atoms, 144 k-points): from 16 s (bands at 67 k-points) to 69 s (bands at 1,256 k-points) on 16 vCPUs, summing to 4.8 min.", "BoltzTraP2, band interpolation and Boltzmann transport, 4 runs (10 atoms, 6 bands): from 3 s (67 irreducible k-points) to 7 s (1,256 irreducible k-points) on 4 vCPUs (Intel Xeon), summing to 17 s.", "Together these used 77 vCPU-minutes."]}}